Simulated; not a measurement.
{"material": "Fdd2 TiP₂S₆(110) on R-3m ScAlCO(01-12)", "family": "junctions of semiconductors and insulators", "design": {"substrate": "ScAlCO", "film": "TiP2S6", "fit": 1}, "method": "One abrupt interface between two stoichiometric slabs in vacuum, at 0 K, with the film strained to the substrate. Indices are on the axes of each space group's standard setting. Each crystal was relaxed beforehand in r²SCAN+rVV10 in VASP. The learned potential PET-MAD ranked its faces and endings, and with D3 chose the arrangement, and but for magnetic metals and some other magnets set the film's thinning and inner displacements and each slab's far face, which DFT holds as they are. r²SCAN+rVV10 in our DFT code (PAW, 480 eV, dipole correction) relaxed up to 6 Å on each side of the interface, and the same atoms of each slab alone, for up to three pairs of endings. The values are those of the pair with the highest work of separation less the cost of its two cuts, which is the potential's less what the bare slabs gain in DFT. Band edges are those of the unstrained bulk crystals in HSE06, plus any spin–orbit shift from r²SCAN in VASP, lined up by the atoms' potentials in each slab's middle, and followed to the interface along any field there.", "check_against_measurements": {"summary": "The valence offsets were compared with published measurements on 103 pairs, whatever face was measured, and the conduction offsets on 40, many of them derived from measured gaps. They were 0.91 and 0.93 eV off (root mean square). Half of the valence offsets were within 0.38 eV, but 19 missed by over 1 eV, and the worst by 3.9 eV. Sorted afterwards, those with a face that is said to be made neutral by a partly filled plane, or with a warning of a field, did no better than predicting no change, and those with a gap of over 6 eV were about 1.2 eV off. The work and the dipole are unchecked. About a fifth of the library was added after this comparison: most of its magnets, ordered alloys and semimetals, every crystal of over 24 atoms, and those with Pr, Nd or a noble gas.", "properties": {"valence offset": {"bar": "missed, with a mean error in a change of 0.92 eV, against a bar of 0.35 and 1.76 for predicting no change", "least_change_taken_as_resolved": "0.95 eV"}, "conduction offset": {"bar": "missed, with a mean error in a change of 0.70 eV, against a bar of 0.35 and 1.42 for predicting no change", "least_change_taken_as_resolved": "0.95 eV"}}}, "known_limit": "Our DFT code often warns that a k-mesh, which is shifted off Γ, lacks the crystal's symmetry. For 107 bulk crystals with that warning, the HSE06 gaps were within 0.1 eV of VASP's. Its effect on the slabs is untested.", "warnings": ["Nothing tests how far the two crystals would react in time, or whether this interface could be grown. Other faces, endings or oxygen contents can give very different values."], "caution": "Some of these results are doubtful; see the notes after them.", "substrate": {"formula": "ScAlCO", "space_group": "R-3m", "lattice_lengths_A": [3.268, 3.268, 30.049], "face": "(01-12)", "cells_in_the_ending": 1, "outer_planes_before_relaxing": "Al, O at 0.3 Å, C at 0.8 Å, Sc₂ at 1.5 Å (the cut goes through a plane of Al₂O, and leaves it partly filled, with Al)", "on_the_relaxed_bare_face": "each element's outermost atom lies at a depth of 0.0 Å for Al, 0.1 Å for O, 0.4 Å for C and 1.1 Å for Sc", "hse06_gap_eV": 1.17, "r2scan_rvv10_gap_without_spin_orbit_coupling_eV": 0.6, "spin_orbit_coupling_included": false, "bare_ionisation_energy_eV": 3.65, "bare_electron_affinity_eV": 2.48}, "film": {"formula": "TiP2S6", "space_group": "Fdd2", "lattice_lengths_A": [7.633, 11.07, 21.064], "face": "(110)", "cells_in_the_ending": 1, "outer_planes_before_relaxing": "S₂, S₄ at 0.4 Å, P at 0.8 Å, P at 1.6 Å (the cut goes through a plane of PS₆, and leaves it partly filled, with S₂)", "on_the_relaxed_bare_face": "each element's outermost atom lies at a depth of 0.0 Å for S, 0.5 Å for P and 1.4 Å for Ti", "note": "The lattice lengths are the unstrained crystal's, and the bare levels the strained film's.", "hse06_gap_eV": 2.33, "r2scan_rvv10_gap_without_spin_orbit_coupling_eV": 1.57, "spin_orbit_coupling_included": false, "bare_ionisation_energy_eV": 7.14, "bare_electron_affinity_eV": 4.81}, "fit": "1 cell of TiP₂S₆(110) on 4 of ScAlCO(01-12), with [1-10] along [2-1-10], in 133.3 Å² and 364 atoms; the film is strained by −2.8% and −3.2% in the plane and +1.4% along its normal", "values": {"valence_offset_eV": -1.61, "conduction_offset_eV": -0.45, "work_of_separation_J_per_m2": 0.61, "shortest_distance_across_A": 2.32, "interface_dipole_eV": 1.88, "alignment": "staggered (type II), with the lower conduction edge in TiP₂S₆ and the higher valence edge in ScAlCO"}, "standard_errors": {}, "definitions": {"valence_offset_eV": "The film's valence edge less the substrate's.", "conduction_offset_eV": "The film's conduction edge less the substrate's.", "work_of_separation_J_per_m2": "The energy to part the interface into two relaxed slabs, with the film still strained.", "shortest_distance_across_A": "The shortest distance between an atom of the substrate and one of the film.", "interface_dipole_eV": "How far joining raises the film's levels against the substrate's, from where a common vacuum level puts them."}, "search": ["the learned potential PET-MAD, with D3's dispersion, relaxed 32 placings, and has a work of separation of 0.72 J/m² for this one", "ScAlCO ends, before relaxing and in one cell of its face, in Al, O at 0.3 Å, C at 0.8 Å, Sc₂ at 1.5 Å (the cut goes through a plane of Al₂O, and leaves it partly filled, with Al)", "TiP₂S₆ ends, before relaxing and in one cell of its face, in S₂, S₄ at 0.4 Å, P at 0.8 Å, P at 1.6 Å (the cut goes through a plane of PS₆, and leaves it partly filled, with S₂)"], "other_endings": [], "bonding": "shortest distance across 2.32 Å (S–Al, the film's atom first); contacts within 1.17 times their covalent radii and 0.7 Å of both atoms' shortest: S–Al 2.3 per nm² at 2.32–2.44 Å, S–Sc 2.3 per nm² at 2.82–3.09 Å", "structure": {"cell_A": [[6.537, 0.0, 0.0], [0.0, 20.385, 0.0], [0.0, 0.0, 57.6]], "symbols": "Al O C Sc Sc C O Al Al O C Sc Sc C O Al Al O C Sc Sc C O Al Al O C Sc Sc C O Al Al O C Sc Sc C O Al Al O C Sc Sc C O Al Al O C Sc Sc C O Al Al O C Sc Sc C O Al Al O C Sc Sc C O Al Al O C Sc Sc C O Al Al O C Sc Sc C O Al Al O C Sc Sc C O Al Al O C Sc Sc C O Al Al O C Sc Sc C O Al Al O C Sc Sc C O Al Al O C Sc Sc C O Al Al O C Sc Sc C O Al Al O C Sc Sc C O Al Al O C Sc Sc C O Al Al O C Sc Sc C O Al Al O C Sc Sc C O Al Al O C Sc Sc C O Al Al O C Sc Sc C O Al Al O C Sc Sc C O Al Al O C Sc Sc C O Al Al O C Sc Sc C O Al Al O C Sc Sc C O Al Al O C Sc Sc C O Al Al O C Sc Sc C O Al Al O C Sc Sc C O Al Al O C Sc Sc C O Al Al O C Sc Sc C O Al S S S S S S P P Ti Ti P P S S S S S S S S S S S S P P Ti Ti P P S S S S S S S S S S S S P P Ti Ti P P S S S S S S S S S S S S P P Ti Ti P P S S S S S S S S S S S S P P Ti Ti P P S S S S S S S S S S S S P P Ti Ti P P S S S S S S", "substrate_atoms": 256, "positions_from_the_learned_potential_A": [[0.0, 9.09, 7.16], [6.54, 7.31, 7.25], [1.63, 9.97, 7.61], [1.63, 6.6, 8.3], [6.54, 1.52, 8.28], [1.63, 2.94, 8.93], [0.0, 5.7, 9.38], [1.63, 9.67, 9.64], [6.54, 3.89, 9.67], [1.63, 7.84, 9.95], [0.0, 0.34, 10.38], [6.54, 6.98, 11.07], [1.63, 1.98, 11.06], [0.0, 3.58, 11.7], [1.63, 6.24, 12.17], [0.0, 10.18, 12.37], [1.63, 4.44, 12.5], [0.0, 8.38, 12.71], [1.63, 0.86, 13.17], [1.63, 7.57, 13.83], [0.0, 2.48, 13.83], [1.63, 4.09, 14.48], [0.0, 6.76, 14.94], [1.63, 0.51, 15.16], [0.0, 4.96, 15.28], [1.63, 8.9, 15.5], [0.0, 1.39, 15.95], [0.0, 8.1, 16.61], [1.63, 3.0, 16.61], [0.0, 4.61, 17.26], [1.63, 7.29, 17.72], [0.0, 1.04, 17.94], [1.63, 5.49, 18.06], [0.0, 9.43, 18.28], [1.63, 1.91, 18.73], [1.63, 8.62, 19.39], [0.0, 3.52, 19.39], [1.63, 5.14, 20.05], [0.0, 7.81, 20.5], [1.63, 1.56, 20.72], [3.27, 6.01, 20.84], [1.63, 9.95, 21.06], [0.0, 2.44, 21.51], [0.0, 9.14, 22.17], [1.63, 4.05, 22.17], [3.27, 5.66, 22.83], [1.63, 8.34, 23.28], [6.53, 2.1, 23.49], [1.64, 6.53, 23.63], [3.26, 0.3, 23.78], [1.64, 2.93, 24.27], [1.64, 9.75, 24.99], [0.0, 4.55, 24.95], [1.65, 6.16, 25.59], [0.02, 8.9, 26.07], [1.61, 2.59, 26.34], [3.29, 7.05, 26.34], [1.57, 0.78, 26.64], [0.0, 3.59, 27.0], [6.52, 19.94, 27.75], [1.65, 5.01, 27.71], [3.3, 6.65, 28.3], [1.65, 9.29, 28.68], [1.68, 7.52, 29.02], [0.0, 19.28, 7.16], [6.54, 17.5, 7.25], [1.63, 20.16, 7.61], [1.63, 16.79, 8.3], [6.54, 11.72, 8.28], [1.63, 13.13, 8.93], [0.0, 15.89, 9.38], [1.63, 19.86, 9.64], [6.54, 14.08, 9.67], [1.63, 18.03, 9.95], [0.0, 10.54, 10.38], [6.54, 17.17, 11.07], [1.63, 12.18, 11.06], [0.0, 13.78, 11.7], [1.63, 16.44, 12.17], [0.0, 20.37, 12.37], [1.63, 14.63, 12.5], [0.0, 18.57, 12.71], [1.63, 11.06, 13.17], [1.63, 17.76, 13.83], [0.0, 12.67, 13.83], [1.63, 14.28, 14.48], [0.0, 16.96, 14.94], [1.63, 10.7, 15.16], [0.0, 15.16, 15.28], [1.63, 19.1, 15.5], [0.0, 11.58, 15.95], [0.0, 18.29, 16.61], [1.63, 13.19, 16.61], [0.0, 14.8, 17.26], [1.63, 17.48, 17.72], [0.0, 11.23, 17.94], [1.63, 15.68, 18.06], [0.0, 19.62, 18.28], [1.63, 12.1, 18.73], [1.63, 18.81, 19.39], [0.0, 13.72, 19.39], [1.63, 15.33, 20.05], [0.0, 18.0, 20.5], [1.63, 11.75, 20.72], [3.27, 16.2, 20.84], [1.63, 20.14, 21.06], [0.0, 12.63, 21.51], [0.0, 19.34, 22.17], [1.63, 14.24, 22.17], [3.27, 15.85, 22.83], [1.63, 18.53, 23.28], [6.54, 12.28, 23.51], [1.63, 16.73, 23.63], [3.28, 10.48, 23.82], [1.63, 13.13, 24.29], [1.62, 19.98, 24.92], [6.53, 14.75, 24.97], [1.62, 16.35, 25.59], [6.53, 19.03, 25.89], [1.64, 12.86, 26.36], [3.24, 17.25, 26.36], [1.67, 11.06, 26.67], [6.53, 13.83, 27.04], [0.05, 10.24, 27.85], [1.64, 15.28, 27.74], [3.2, 16.94, 28.33], [1.66, 19.56, 28.84], [1.59, 17.75, 29.13], [3.27, 9.09, 7.16], [3.27, 7.31, 7.25], [4.9, 9.97, 7.61], [4.9, 6.6, 8.3], [3.27, 1.52, 8.28], [4.9, 2.94, 8.93], [3.27, 5.7, 9.38], [4.9, 9.67, 9.64], [3.27, 3.89, 9.67], [4.9, 7.84, 9.95], [3.27, 0.34, 10.38], [3.27, 6.98, 11.07], [4.9, 1.98, 11.06], [3.27, 3.58, 11.7], [4.9, 6.24, 12.17], [3.27, 10.18, 12.37], [4.9, 4.44, 12.5], [3.27, 8.38, 12.71], [4.9, 0.86, 13.17], [4.9, 7.57, 13.83], [3.27, 2.48, 13.83], [4.9, 4.09, 14.48], [3.27, 6.76, 14.94], [4.9, 0.51, 15.16], [3.27, 4.96, 15.28], [4.9, 8.9, 15.5], [3.27, 1.39, 15.95], [3.27, 8.1, 16.61], [4.9, 3.0, 16.61], [3.27, 4.61, 17.26], [4.9, 7.29, 17.72], [3.27, 1.04, 17.94], [4.9, 5.49, 18.06], [3.27, 9.43, 18.28], [4.9, 1.91, 18.73], [4.9, 8.62, 19.39], [3.27, 3.52, 19.39], [4.9, 5.14, 20.05], [3.27, 7.81, 20.5], [4.9, 1.56, 20.72], [6.54, 6.01, 20.84], [4.9, 9.95, 21.06], [3.27, 2.44, 21.51], [3.27, 9.14, 22.17], [4.9, 4.05, 22.17], [6.54, 5.66, 22.83], [4.9, 8.34, 23.28], [3.27, 2.09, 23.49], [4.91, 6.54, 23.63], [6.53, 0.31, 23.77], [4.9, 2.94, 24.27], [4.92, 9.76, 25.0], [3.27, 4.53, 24.95], [4.93, 6.17, 25.59], [3.29, 8.89, 26.06], [4.92, 2.59, 26.32], [0.03, 7.06, 26.37], [4.92, 0.79, 26.59], [3.27, 3.54, 27.02], [3.21, 20.27, 27.71], [4.91, 4.99, 27.7], [0.05, 6.62, 28.36], [4.99, 9.26, 28.62], [4.95, 7.51, 28.8], [3.27, 19.28, 7.16], [3.27, 17.5, 7.25], [4.9, 20.16, 7.61], [4.9, 16.79, 8.3], [3.27, 11.72, 8.28], [4.9, 13.13, 8.93], [3.27, 15.89, 9.38], [4.9, 19.86, 9.64], [3.27, 14.08, 9.67], [4.9, 18.03, 9.95], [3.27, 10.54, 10.38], [3.27, 17.17, 11.07], [4.9, 12.18, 11.06], [3.27, 13.78, 11.7], [4.9, 16.44, 12.17], [3.27, 20.37, 12.37], [4.9, 14.63, 12.5], [3.27, 18.57, 12.71], [4.9, 11.06, 13.17], [4.9, 17.76, 13.83], [3.27, 12.67, 13.83], [4.9, 14.28, 14.48], [3.27, 16.96, 14.94], [4.9, 10.7, 15.16], [3.27, 15.16, 15.28], [4.9, 19.1, 15.5], [3.27, 11.58, 15.95], [3.27, 18.29, 16.61], [4.9, 13.19, 16.61], [3.27, 14.8, 17.26], [4.9, 17.48, 17.72], [3.27, 11.23, 17.94], [4.9, 15.68, 18.06], [3.27, 19.62, 18.28], [4.9, 12.1, 18.73], [4.9, 18.81, 19.39], [3.27, 13.72, 19.39], [4.9, 15.33, 20.05], [3.27, 18.0, 20.5], [4.9, 11.75, 20.72], [6.54, 16.2, 20.84], [4.9, 20.14, 21.06], [3.27, 12.63, 21.51], [3.27, 19.34, 22.17], [4.9, 14.24, 22.17], [6.54, 15.85, 22.83], [4.9, 18.53, 23.28], [3.27, 12.28, 23.51], [4.9, 16.73, 23.63], [0.01, 10.48, 23.82], [4.9, 13.13, 24.29], [4.89, 19.96, 24.93], [3.27, 14.76, 24.96], [4.88, 16.36, 25.58], [3.24, 19.07, 26.0], [4.89, 12.86, 26.36], [6.51, 17.24, 26.31], [4.91, 11.06, 26.67], [3.26, 13.84, 27.05], [3.3, 10.09, 27.83], [4.88, 15.28, 27.79], [6.46, 17.18, 28.27], [4.8, 19.64, 28.73], [4.78, 17.86, 29.04], [3.87, 7.68, 50.4], [3.46, 4.33, 50.44], [0.68, 6.34, 50.32], [0.69, 2.2, 50.12], [3.65, 0.7, 49.94], [0.32, 19.14, 49.9], [2.57, 6.33, 49.95], [0.33, 0.6, 48.96], [2.79, 2.81, 49.01], [0.2, 18.53, 47.67], [4.77, 0.73, 48.28], [2.76, 5.87, 47.75], [2.18, 17.46, 46.98], [4.63, 19.47, 47.07], [1.27, 0.34, 47.19], [4.51, 2.45, 47.3], [4.72, 5.8, 47.16], [1.74, 14.14, 47.08], [1.7, 4.15, 47.38], [5.65, 16.43, 47.27], [5.42, 12.33, 46.95], [1.93, 10.89, 46.81], [5.22, 9.0, 46.87], [1.91, 7.34, 46.65], [0.95, 15.9, 46.57], [5.09, 10.7, 45.8], [0.76, 12.51, 45.44], [4.01, 7.36, 45.52], [3.01, 10.71, 45.11], [0.84, 15.85, 44.36], [6.09, 7.25, 44.13], [2.84, 9.0, 44.08], [6.16, 10.88, 44.09], [2.7, 12.34, 43.97], [2.79, 15.97, 43.88], [6.08, 3.93, 43.87], [6.44, 14.13, 43.86], [3.19, 5.78, 43.85], [3.29, 2.15, 43.75], [6.36, 0.69, 43.63], [3.14, 19.19, 43.64], [6.43, 17.45, 43.6], [5.15, 5.66, 43.37], [2.97, 0.53, 42.6], [5.2, 2.35, 42.27], [1.94, 17.6, 42.27], [0.9, 0.53, 41.94], [5.27, 5.66, 41.17], [3.98, 17.44, 40.95], [0.74, 19.19, 40.89], [4.05, 0.69, 40.9], [0.59, 2.15, 40.79], [0.69, 5.77, 40.69], [3.97, 14.12, 40.68], [4.33, 3.93, 40.67], [1.08, 15.97, 40.66], [1.18, 12.34, 40.56], [4.25, 10.88, 40.45], [1.03, 9.0, 40.45], [4.33, 7.25, 40.41], [3.04, 15.85, 40.18], [0.87, 10.73, 39.41], [3.1, 12.54, 39.08], [6.37, 7.41, 39.08], [5.33, 10.73, 38.75], [3.16, 15.85, 37.98], [1.88, 7.25, 37.76], [5.17, 9.0, 37.71], [1.95, 10.88, 37.71], [5.02, 12.34, 37.6], [5.12, 15.97, 37.5], [1.87, 3.93, 37.5], [2.22, 14.13, 37.48], [5.52, 5.78, 37.47], [5.61, 2.15, 37.38], [2.15, 0.69, 37.26], [5.46, 19.19, 37.27], [2.22, 17.45, 37.22], [0.94, 5.66, 37.0], [5.3, 0.53, 36.23], [1.0, 2.33, 35.9], [4.3, 17.56, 35.89], [3.23, 0.52, 35.56], [0.98, 5.7, 34.81], [6.48, 17.28, 34.78], [3.12, 19.18, 34.5], [6.39, 0.69, 34.53], [2.89, 2.13, 34.4], [2.97, 5.99, 34.4], [6.26, 14.02, 33.7], [0.12, 3.99, 34.24], [3.57, 16.04, 34.12], [3.07, 12.96, 32.97], [6.22, 11.12, 33.26], [3.07, 9.78, 33.79], [6.46, 7.34, 34.18], [5.54, 15.91, 33.66], [2.69, 11.11, 32.24], [5.25, 12.77, 31.86], [2.03, 7.78, 33.23], [0.67, 10.44, 31.56], [5.93, 16.5, 31.55], [2.16, 7.1, 31.21], [3.92, 10.97, 30.65], [0.35, 11.97, 30.11], [1.38, 16.81, 31.35], [5.18, 14.82, 30.55], [4.76, 18.12, 31.34]], "relaxed_positions_A": [[0.0, 9.09, 7.16], [6.54, 7.31, 7.25], [1.63, 9.97, 7.61], [1.63, 6.6, 8.3], [6.54, 1.52, 8.28], [1.63, 2.94, 8.93], [0.0, 5.7, 9.38], [1.63, 9.67, 9.64], [6.54, 3.89, 9.67], [1.63, 7.84, 9.95], [0.0, 0.34, 10.38], [6.54, 6.98, 11.07], [1.63, 1.98, 11.06], [0.0, 3.58, 11.7], [1.63, 6.24, 12.17], [0.0, 10.18, 12.37], [1.63, 4.44, 12.5], [0.0, 8.38, 12.71], [1.63, 0.86, 13.17], [1.63, 7.57, 13.83], [0.0, 2.48, 13.83], [1.63, 4.09, 14.48], [0.0, 6.76, 14.94], [1.63, 0.51, 15.16], [0.0, 4.96, 15.28], [1.63, 8.9, 15.5], [0.0, 1.39, 15.95], [0.0, 8.1, 16.61], [1.63, 3.0, 16.61], [0.0, 4.61, 17.26], [1.63, 7.29, 17.72], [0.0, 1.04, 17.94], [1.63, 5.49, 18.06], [0.0, 9.43, 18.28], [1.63, 1.91, 18.73], [1.63, 8.62, 19.39], [0.0, 3.52, 19.39], [1.63, 5.14, 20.05], [0.0, 7.81, 20.5], [1.63, 1.56, 20.72], [3.27, 6.01, 20.84], [1.63, 9.95, 21.06], [0.0, 2.44, 21.51], [0.0, 9.14, 22.17], [1.63, 4.05, 22.17], [3.27, 5.66, 22.83], [1.63, 8.34, 23.28], [6.53, 2.08, 23.49], [1.64, 6.54, 23.63], [3.27, 0.29, 23.79], [1.63, 2.93, 24.27], [1.64, 9.7, 24.99], [0.0, 4.55, 24.95], [1.64, 6.15, 25.6], [0.02, 8.87, 26.07], [1.61, 2.57, 26.32], [3.28, 7.03, 26.35], [1.56, 0.77, 26.62], [0.0, 3.56, 26.99], [6.52, 20.01, 27.74], [1.65, 4.99, 27.7], [3.3, 6.62, 28.3], [1.64, 9.28, 28.65], [1.67, 7.52, 28.98], [0.0, 19.28, 7.16], [6.54, 17.5, 7.25], [1.63, 20.16, 7.61], [1.63, 16.79, 8.3], [6.54, 11.72, 8.28], [1.63, 13.13, 8.93], [0.0, 15.89, 9.38], [1.63, 19.86, 9.64], [6.54, 14.08, 9.67], [1.63, 18.03, 9.95], [0.0, 10.54, 10.38], [6.54, 17.17, 11.07], [1.63, 12.18, 11.06], [0.0, 13.78, 11.7], [1.63, 16.44, 12.17], [0.0, 20.37, 12.37], [1.63, 14.63, 12.5], [0.0, 18.57, 12.71], [1.63, 11.06, 13.17], [1.63, 17.76, 13.83], [0.0, 12.67, 13.83], [1.63, 14.28, 14.48], [0.0, 16.96, 14.94], [1.63, 10.7, 15.16], [0.0, 15.16, 15.28], [1.63, 19.1, 15.5], [0.0, 11.58, 15.95], [0.0, 18.29, 16.61], [1.63, 13.19, 16.61], [0.0, 14.8, 17.26], [1.63, 17.48, 17.72], [0.0, 11.23, 17.94], [1.63, 15.68, 18.06], [0.0, 19.62, 18.28], [1.63, 12.1, 18.73], [1.63, 18.81, 19.39], [0.0, 13.72, 19.39], [1.63, 15.33, 20.05], [0.0, 18.0, 20.5], [1.63, 11.75, 20.72], [3.27, 16.2, 20.84], [1.63, 20.14, 21.06], [0.0, 12.63, 21.51], [0.0, 19.34, 22.17], [1.63, 14.24, 22.17], [3.27, 15.85, 22.83], [1.63, 18.53, 23.28], [6.54, 12.27, 23.52], [1.63, 16.73, 23.63], [3.28, 10.47, 23.83], [1.63, 13.15, 24.29], [1.62, 19.94, 24.93], [6.53, 14.74, 24.96], [1.62, 16.33, 25.59], [6.54, 19.02, 25.91], [1.64, 12.82, 26.35], [3.24, 17.26, 26.37], [1.67, 11.02, 26.63], [6.53, 13.78, 27.04], [0.04, 10.23, 27.81], [1.63, 15.26, 27.73], [3.2, 16.9, 28.33], [1.66, 19.54, 28.79], [1.59, 17.75, 29.11], [3.27, 9.09, 7.16], [3.27, 7.31, 7.25], [4.9, 9.97, 7.61], [4.9, 6.6, 8.3], [3.27, 1.52, 8.28], [4.9, 2.94, 8.93], [3.27, 5.7, 9.38], [4.9, 9.67, 9.64], [3.27, 3.89, 9.67], [4.9, 7.84, 9.95], [3.27, 0.34, 10.38], [3.27, 6.98, 11.07], [4.9, 1.98, 11.06], [3.27, 3.58, 11.7], [4.9, 6.24, 12.17], [3.27, 10.18, 12.37], [4.9, 4.44, 12.5], [3.27, 8.38, 12.71], [4.9, 0.86, 13.17], [4.9, 7.57, 13.83], [3.27, 2.48, 13.83], [4.9, 4.09, 14.48], [3.27, 6.76, 14.94], [4.9, 0.51, 15.16], [3.27, 4.96, 15.28], [4.9, 8.9, 15.5], [3.27, 1.39, 15.95], [3.27, 8.1, 16.61], [4.9, 3.0, 16.61], [3.27, 4.61, 17.26], [4.9, 7.29, 17.72], [3.27, 1.04, 17.94], [4.9, 5.49, 18.06], [3.27, 9.43, 18.28], [4.9, 1.91, 18.73], [4.9, 8.62, 19.39], [3.27, 3.52, 19.39], [4.9, 5.14, 20.05], [3.27, 7.81, 20.5], [4.9, 1.56, 20.72], [6.54, 6.01, 20.84], [4.9, 9.95, 21.06], [3.27, 2.44, 21.51], [3.27, 9.14, 22.17], [4.9, 4.05, 22.17], [6.54, 5.66, 22.83], [4.9, 8.34, 23.28], [3.27, 2.08, 23.49], [4.9, 6.54, 23.63], [6.52, 0.29, 23.78], [4.9, 2.95, 24.27], [4.92, 9.7, 24.99], [3.27, 4.53, 24.95], [4.92, 6.15, 25.59], [3.28, 8.86, 26.05], [4.92, 2.56, 26.31], [0.02, 7.05, 26.39], [4.92, 0.77, 26.58], [3.27, 3.5, 27.02], [3.22, 20.32, 27.71], [4.91, 4.96, 27.71], [0.04, 6.6, 28.38], [4.98, 9.25, 28.6], [4.94, 7.51, 28.81], [3.27, 19.28, 7.16], [3.27, 17.5, 7.25], [4.9, 20.16, 7.61], [4.9, 16.79, 8.3], [3.27, 11.72, 8.28], [4.9, 13.13, 8.93], [3.27, 15.89, 9.38], [4.9, 19.86, 9.64], [3.27, 14.08, 9.67], [4.9, 18.03, 9.95], [3.27, 10.54, 10.38], [3.27, 17.17, 11.07], [4.9, 12.18, 11.06], [3.27, 13.78, 11.7], [4.9, 16.44, 12.17], [3.27, 20.37, 12.37], [4.9, 14.63, 12.5], [3.27, 18.57, 12.71], [4.9, 11.06, 13.17], [4.9, 17.76, 13.83], [3.27, 12.67, 13.83], [4.9, 14.28, 14.48], [3.27, 16.96, 14.94], [4.9, 10.7, 15.16], [3.27, 15.16, 15.28], [4.9, 19.1, 15.5], [3.27, 11.58, 15.95], [3.27, 18.29, 16.61], [4.9, 13.19, 16.61], [3.27, 14.8, 17.26], [4.9, 17.48, 17.72], [3.27, 11.23, 17.94], [4.9, 15.68, 18.06], [3.27, 19.62, 18.28], [4.9, 12.1, 18.73], [4.9, 18.81, 19.39], [3.27, 13.72, 19.39], [4.9, 15.33, 20.05], [3.27, 18.0, 20.5], [4.9, 11.75, 20.72], [6.54, 16.2, 20.84], [4.9, 20.14, 21.06], [3.27, 12.63, 21.51], [3.27, 19.34, 22.17], [4.9, 14.24, 22.17], [6.54, 15.85, 22.83], [4.9, 18.53, 23.28], [3.27, 12.26, 23.52], [4.9, 16.74, 23.62], [0.0, 10.47, 23.83], [4.9, 13.15, 24.29], [4.89, 19.91, 24.94], [3.27, 14.76, 24.97], [4.87, 16.35, 25.58], [3.24, 19.07, 26.01], [4.89, 12.82, 26.35], [6.51, 17.24, 26.33], [4.9, 11.03, 26.64], [3.26, 13.8, 27.05], [3.29, 10.09, 27.79], [4.88, 15.25, 27.8], [6.46, 17.08, 28.28], [4.8, 19.62, 28.69], [4.79, 17.85, 29.02], [3.87, 7.67, 50.41], [3.46, 4.32, 50.46], [0.67, 6.33, 50.33], [0.68, 2.19, 50.13], [3.64, 0.69, 49.95], [0.32, 19.13, 49.91], [2.57, 6.32, 49.96], [0.33, 0.59, 48.97], [2.79, 2.8, 49.02], [0.2, 18.52, 47.68], [4.76, 0.72, 48.29], [2.76, 5.86, 47.77], [2.18, 17.45, 46.99], [4.62, 19.46, 47.08], [1.27, 0.33, 47.2], [4.5, 2.44, 47.32], [4.72, 5.79, 47.17], [1.74, 14.13, 47.09], [1.69, 4.14, 47.39], [5.65, 16.42, 47.28], [5.42, 12.32, 46.96], [1.92, 10.88, 46.82], [5.21, 8.99, 46.88], [1.91, 7.32, 46.66], [0.95, 15.88, 46.58], [5.08, 10.69, 45.81], [0.76, 12.5, 45.45], [4.0, 7.35, 45.53], [3.01, 10.7, 45.12], [0.84, 15.84, 44.37], [6.09, 7.24, 44.15], [2.84, 8.99, 44.09], [6.16, 10.87, 44.1], [2.69, 12.33, 43.98], [2.79, 15.96, 43.89], [6.08, 3.92, 43.88], [6.43, 14.12, 43.87], [3.19, 5.76, 43.86], [3.28, 2.13, 43.76], [6.36, 0.68, 43.65], [3.13, 19.18, 43.65], [6.43, 17.43, 43.61], [5.15, 5.64, 43.38], [2.97, 0.52, 42.61], [5.2, 2.34, 42.28], [1.94, 17.59, 42.28], [0.89, 0.52, 41.95], [5.27, 5.64, 41.18], [3.98, 17.43, 40.96], [0.73, 19.18, 40.91], [4.05, 0.68, 40.91], [0.59, 2.13, 40.8], [0.68, 5.76, 40.7], [3.97, 14.11, 40.69], [4.33, 3.92, 40.68], [1.08, 15.96, 40.67], [1.18, 12.33, 40.58], [4.25, 10.87, 40.46], [1.03, 8.99, 40.46], [4.32, 7.24, 40.42], [3.04, 15.84, 40.2], [0.86, 10.72, 39.42], [3.09, 12.53, 39.09], [6.37, 7.4, 39.09], [5.33, 10.71, 38.76], [3.16, 15.84, 37.99], [1.87, 7.24, 37.77], [5.17, 8.99, 37.72], [1.94, 10.87, 37.72], [5.02, 12.33, 37.61], [5.11, 15.96, 37.52], [1.86, 3.92, 37.51], [2.22, 14.12, 37.49], [5.51, 5.76, 37.48], [5.61, 2.13, 37.39], [2.14, 0.68, 37.27], [5.46, 19.18, 37.28], [2.22, 17.43, 37.24], [0.93, 5.64, 37.01], [5.29, 0.51, 36.24], [0.99, 2.31, 35.92], [4.3, 17.53, 35.87], [3.22, 0.5, 35.56], [1.02, 5.68, 34.81], [6.47, 17.29, 34.79], [3.1, 19.16, 34.51], [6.37, 0.7, 34.54], [2.89, 2.12, 34.41], [3.03, 5.88, 34.42], [6.28, 14.02, 33.75], [0.12, 3.97, 34.26], [3.57, 16.05, 34.1], [3.09, 12.93, 33.0], [6.25, 11.14, 33.29], [3.1, 9.76, 33.82], [6.57, 7.36, 34.18], [5.55, 15.91, 33.65], [2.71, 11.09, 32.25], [5.29, 12.75, 31.87], [2.16, 7.73, 33.28], [0.68, 10.45, 31.59], [5.93, 16.5, 31.54], [2.3, 7.28, 31.21], [3.97, 10.98, 30.67], [0.34, 11.96, 30.12], [1.38, 16.81, 31.35], [5.13, 14.81, 30.58], [4.75, 18.11, 31.33]], "largest_force_eV_per_A": 0.066}, "notes_on_the_results": {"warnings": ["The slab of ScAlCO carries a field, by which its levels are put 0.15 eV higher at the interface than in its middle. The values are less sure for that.", "ScAlCO's bare levels, and so the dipole, are those of its partly filled plane, and may be far from a real surface's. So may the line-up, where the crystals hardly bond.", "The slab of TiP₂S₆ carries a field, by which its levels are put 0.25 eV lower at the interface than in its middle. The values are less sure for that.", "Alone, the slab of TiP₂S₆ has states deep in its gap, as a face that isn't fully reconstructed does. Its bare levels, the dipole and the work may therefore be far from a real surface's, and so may the line-up where the crystals hardly bond.", "The joined cell has next to no gap in r²SCAN, so the offsets depend on how the states there are filled.", "The joined cell has rearranged, moving an atom of S in TiP₂S₆ by 2.2 Å, and another search could end elsewhere.", "The crystals have begun to react or mix, and the values include that. These atoms have lost at least half of their shortest bonds to their own crystal, and are bonded to the other: 1 S of TiP₂S₆ (from P to Al).", "Alone, the slab of TiP₂S₆ has rearranged, moving an atom of Ti by 1.5 Å. Its bare levels are that slab's, and the work is measured against it."]}, "run_times": ["structure search with the learned potential PET-MAD and D3 (364 atoms): 1,434 s on 16 vCPUs (AMD EPYC).", "r²SCAN+rVV10 potentials and edges of a bulk crystal in our DFT code, 2 runs (8 to 18 atoms): 5 to 48 s each on 16 vCPUs (AMD EPYC, Intel Xeon).", "HSE06 band edges of a bulk crystal in our DFT code, 2 runs (8 to 18 atoms): 6 to 22 s each on 16 vCPUs (AMD EPYC).", "r²SCAN+rVV10 relaxation of a slab in our DFT code (364 atoms): 1,251 s on 60 vCPUs (Intel Xeon).", "r²SCAN+rVV10 single point of a slab in our DFT code (364 atoms): 500 s on 60 vCPUs (Intel Xeon).", "r²SCAN+rVV10 relaxation of a slab in our DFT code, 2 runs (108 to 256 atoms): 176 to 501 s each on 16 vCPUs (AMD EPYC).", "r²SCAN+rVV10 single point of a slab in our DFT code, 2 runs (108 to 256 atoms): 279 to 280 s each on 16 vCPUs (Intel Xeon)."]}